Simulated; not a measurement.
{"formula": "Fr2KGdI6", "space_group": "Fm-3m", "property": "effective masses", "method": {"name": "r²SCAN+rVV10 without spin–orbit coupling or phonons, as the bare bands' conductivity masses, averaged over each edge's carriers at 300 K", "program": "The DFT code and BoltzTraP2 26.3.1", "known_error": "We have no test on magnets or on bands as narrow as its electrons', whose masses depend strongly on the functional, and whose real carriers often hop as small polarons."}, "notes": ["The distance to the next band is the least at one k-point, among the states within 0.1 eV of the edge.", "A density-of-states mass is that of one band with both spins which would hold as many carriers.", "Spin–orbit coupling on its heavy atoms can change the masses markedly.", "Spin–orbit coupling splits a degenerate valence top, and in our tests on nine cubic crystals made the holes' density-of-states mass 1.8 times lighter.", "The moments are held in their order, which a real crystal may have lost at 300 K. Another order, even of nearly the same energy, can halve or double a heavy mass.", "Values are capped at 50 mₑ. A heavier mass is only rough, and the interpolation's noise can make it far too light.", "The remaining notes are on the crystal's structure and ground state.", "Nearly all the compounds of Fr from which the hull is built are copies of like elements' compounds, so a missing competing phase is likelier than usual.", "The gap of a halide in r²SCAN+rVV10 is typically 25 to 35% too narrow, by our tests.", "With spin–orbit coupling a gap in r²SCAN+rVV10 is usually too narrow, so it needn't be nearer the real one than the gap without.", "r²SCAN+rVV10 can choose the wrong magnetic order, or give one to a crystal that really has none."], "caution": "Some of these results are doubtful; see the notes after them.", "structure": {"cell": {"a": 12.576}, "sites": [["Fr", "8c", 0.25, 0.25, 0.25], ["K", "4a", 0, 0, 0], ["Gd", "4b", 0.5, 0.5, 0.5], ["I", "24e", 0.26, 0, 0]], "relaxed_in": "r²SCAN+rVV10", "starting_structure": "a guess, made by putting other elements into another crystal's structure, with its cell estimated from like compounds, by learned potentials and a fit to DFT's volumes"}, "values": {"electron_mass_mₑ": "over 50", "electron_density_of_states_mass_mₑ": 23, "effective_density_of_conduction_states_at_300_K_per_cm3": 2.8e+21, "conduction_bottom_at": "Γ", "distance_to_the_next_conduction_band_of_its_spin_eV": 0.04, "distance_to_the_conduction_bottom_of_the_other_spin_eV": 0.71, "hole_mass_mₑ": 1.6, "hole_density_of_states_mass_mₑ": 5.8, "effective_density_of_valence_states_at_300_K_per_cm3": 3.5e+20, "valence_top_at": "Γ", "distance_to_the_next_valence_band_of_its_spin_eV": 0.0, "distance_to_the_valence_top_of_the_other_spin_eV": 0.01}, "ground_state": {"method": "r²SCAN+rVV10", "program": "dft", "energy_above_hull_meV_per_atom": 34, "magnetic_order": "ferromagnetic", "kind_of_order_is_decided_in_this_method": false}, "notes_on_the_results": {"notes": ["Electrons, whose edge lies at Γ: 930 mₑ in all directions. Their density-of-states mass, that of one band with both spins which would hold as many carriers as all their valleys do, is 23.4 mₑ. At the edge's own wavevector, the next band of its spin lies 0.06 eV higher. Among the states within 0.1 eV of the edge, that vertical distance falls to about 0.04 eV. The other spin's edge lies about 0.71 eV higher.", "Three bands of one spin meet at the valence top, to within 5 meV.", "HSE06 puts the conduction bottom in the other spin, so the electrons' masses may differ from these.", "The conduction bottom is probably gadolinium's empty 4f level, as it chiefly was in 161 of the 162 similar crystals with such heavy electrons whose edges we analysed. The electrons' masses then depend strongly on where that level falls, and in one repeat a second code's was nearly three times as heavy.", "The remaining notes are on the crystal's structure and ground state.", "The magnetic order is undecided, since the lowest states are too close to rank with confidence. The spins lie 8.9 Å or more apart and hardly couple, so they would be paramagnetic at all but the lowest temperatures."]}, "run_times": {"this_property": ["r²SCAN+rVV10 single point with band energies, 6 runs (10 atoms, 108 k-points, spin-polarised): from 30 s (bands at 37 k-points) to 2.8 min (bands at 137 k-points) on 16 vCPUs, summing to 9.5 min.", "r²SCAN+rVV10 single point with band energies (10 atoms, 108 k-points, bands at 1 k-point, spin-polarised): 78 s on 4 vCPUs (AMD EPYC).", "BoltzTraP2, band interpolation and Boltzmann transport (10 atoms, 19 bands, 221 irreducible k-points): 9 s on 4 vCPUs (AMD EPYC).", "Together these used 2.6 vCPU-hours."]}}